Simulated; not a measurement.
{"material": "C2/m Ni₃Sn₄(001) on P-3m1 MgI₂(0001)", "family": "metals on semiconductors and insulators", "design": {"substrate": "MgI2", "film": "Ni3Sn4", "fit": 1}, "method": "One abrupt interface between two stoichiometric slabs in vacuum, at 0 K, with the film strained to the substrate. Indices are on the axes of each space group's standard setting. Each crystal was relaxed beforehand in r²SCAN+rVV10 in VASP. The learned potential PET-MAD ranked its faces and endings, and with D3 chose the arrangement, and but for magnetic metals and some other magnets set the film's thinning and inner displacements and each slab's far face, which DFT holds as they are. r²SCAN+rVV10 in our DFT code (PAW, 480 eV, dipole correction) relaxed up to 6 Å on each side of the interface, and the same atoms of each slab alone, for up to three pairs of endings. The values are those of the pair with the highest work of separation less the cost of its two cuts, which is the potential's less what the bare slabs gain in DFT. Band edges are those of the unstrained bulk crystals in HSE06, plus any spin–orbit shift from r²SCAN in VASP, lined up by the atoms' potentials in each slab's middle, and followed to the interface along any field there.", "check_against_measurements": {"summary": "The barriers were compared with published measurements on 249 pairs, whatever face was measured and with a pair's two barriers related by its measured gap, and were 0.45 eV off for electrons and 0.53 for holes (root mean square), with the largest misses on wide gaps. Their differences between two substrates under one metal beat predicting none, though for electrons only narrowly without the gaps of over 5 eV, but those between two metals on one substrate didn't: they were 0.44 eV off against 0.38, though 70% of those measured at 0.2 eV or more had the right sign. The works were compared with those of 62 pairs, mostly from liquid drops on ceramics or glass and then raised by 28% (the median by which the solid metals' calculated surface energies exceed their liquids' measured surface tensions), and were 0.76 J/m² too high on average, most of all on nitrides, SiC and diamond, and their differences were worse than predicting none (1.04 against 0.54 J/m²). The dipole is unchecked. Where two metals' barriers were calculated to differ by 0.65 eV or more, the measured difference was typically a third of that, so a ranking of metals is the calculation's, and may not hold in real contacts. The 25 electron barriers that were calculated at 0.6 eV or less, with 1.5 eV or more for holes, were 0.5 eV too low on average. About a fifth of the library was added after this comparison: most of its magnets, ordered alloys and semimetals, every crystal of over 24 atoms, and those with Pr, Nd or a noble gas. Eleven electron barriers with those metals, seven of them Cr's, were then 0.77 eV off, or 0.43 without Cr on BN, which was 2.2 eV too low. Three more were stopped unfinished.", "properties": {"electron barrier": {"bar": "missed, with an error in a change of substrate of 0.63 eV, against a bar of 0.40 and 1.31 for predicting no change", "least_change_taken_as_resolved": "0.65 eV"}, "hole barrier": {"bar": "missed, with an error in a change of substrate of 0.80 eV, against a bar of 0.40 and 1.71 for predicting no change", "least_change_taken_as_resolved": "0.8 eV"}}, "failed": {"a barrier's change between two metals on one substrate": "an error of 0.44 eV, against a bar of 0.40 and 0.38 for predicting no change", "work of separation": "an error in a change of 1.04 J/m², against a bar of 0.45 and 0.54 for predicting no change"}}, "known_limit": "Against measurements of liquid metals on crystals with a gap, this method's works of separation did worse than predicting no change. They are those of ideal, clean faces, and can be many times the measured ones, above all on diamond, SiC and nitrides.", "warnings": ["Nothing tests how far the two crystals would react in time, or whether this interface could be grown. Other faces, endings or oxygen contents can give very different values."], "substrate": {"formula": "MgI2", "space_group": "P-3m1", "lattice_lengths_A": [4.155, 4.155, 6.869], "face": "(0001)", "cells_in_the_ending": 1, "outer_planes_before_relaxing": "I, Mg at 1.7 Å", "on_the_relaxed_bare_face": "each element's outermost atom lies at a depth of 0.0 Å for I and 1.7 Å for Mg", "hse06_gap_eV": 4.14, "r2scan_rvv10_gap_without_spin_orbit_coupling_eV": 4.08, "spin_orbit_coupling_included": true, "bare_ionisation_energy_eV": 6.64, "bare_electron_affinity_eV": 2.5}, "film": {"formula": "Ni3Sn4", "space_group": "C2/m", "lattice_lengths_A": [12.135, 4.041, 5.201], "face": "(001)", "cells_in_the_ending": 1, "outer_planes_before_relaxing": "NiSn, Sn at 0.7 Å, Ni at 1.7 Å, Sn at 2.6 Å", "on_the_relaxed_bare_face": "each element's outermost atom lies at a depth of 0.0 Å for Sn and 0.1 Å for Ni", "note": "The lattice lengths are the unstrained crystal's, and the bare levels the strained film's.", "bare_work_function_eV": 4.4}, "fit": "3 cells of Ni₃Sn₄(001) on 5 of MgI₂(0001), with [010] along [11-20], in 74.8 Å² and 108 atoms; the film is strained by +2.8% and −1.1% in the plane and −0.7% along its normal", "values": {"electron_barrier_eV": 1.31, "hole_barrier_eV": 2.83, "work_of_separation_J_per_m2": 0.27, "shortest_distance_across_A": 3.05, "interface_dipole_eV": 0.59}, "standard_errors": {}, "definitions": {"electron_barrier_eV": "The substrate's conduction edge less the Fermi level.", "hole_barrier_eV": "The Fermi level less the substrate's valence edge.", "work_of_separation_J_per_m2": "The energy to part the interface into two relaxed slabs, with the film still strained.", "shortest_distance_across_A": "The shortest distance between an atom of the substrate and one of the film.", "interface_dipole_eV": "How far joining raises the film's levels against the substrate's, from where a common vacuum level puts them."}, "search": ["the learned potential PET-MAD, with D3's dispersion, relaxed 32 placings, and has a work of separation of 0.29 J/m² for this one", "MgI₂ ends, before relaxing and in one cell of its face, in I, Mg at 1.7 Å", "Ni₃Sn₄ ends, before relaxing and in one cell of its face, in NiSn, Sn at 0.7 Å, Ni at 1.7 Å, Sn at 2.6 Å"], "other_endings": [], "bonding": "shortest distance across 3.05 Å (Ni–I, the film's atom first); contacts within 1.17 times their covalent radii and 0.7 Å of both atoms' shortest: Ni–I 1.3 per nm² at 3.05 Å", "structure": {"cell_A": [[4.155, 0.0, 0.0], [-2.078, 17.993, 0.0], [0.0, 0.0, 48.0]], "symbols": "I Mg I I Mg I I Mg I I Mg I I Mg I I Mg I I Mg I I Mg I I Mg I I Mg I I Mg I I Mg I I Mg I I Mg I I Mg I Ni Sn Sn Ni Sn Sn Ni Ni Sn Sn Ni Sn Sn Ni Ni Sn Sn Ni Sn Sn Ni Ni Sn Sn Ni Sn Sn Ni Ni Sn Sn Ni Sn Sn Ni Ni Sn Sn Ni Sn Sn Ni Ni Sn Sn Ni Sn Sn Ni Ni Sn Sn Ni Sn Sn Ni Ni Sn Sn Ni Sn Sn Ni", "substrate_atoms": 45, "positions_from_the_learned_potential_A": [[2.07, 1.2, 7.42], [2.07, 17.99, 9.07], [-0.0, 2.39, 10.73], [2.08, 1.2, 14.26], [0.0, 0.0, 15.92], [-0.0, 2.4, 17.59], [2.07, 1.21, 20.91], [4.14, 0.01, 22.51], [-0.01, 2.37, 24.24], [-0.0, 4.79, 7.42], [2.07, 3.59, 9.07], [2.07, 5.99, 10.73], [-0.0, 4.8, 14.26], [2.08, 3.6, 15.92], [2.08, 6.0, 17.59], [-0.01, 4.85, 21.04], [2.07, 3.57, 22.62], [2.06, 5.95, 24.41], [2.07, 8.39, 7.42], [-0.0, 7.19, 9.07], [-0.0, 9.59, 10.73], [2.08, 8.4, 14.26], [-0.0, 7.2, 15.92], [-0.0, 9.6, 17.59], [2.06, 8.45, 21.26], [-0.02, 7.15, 22.8], [-0.02, 9.58, 24.68], [-0.0, 11.99, 7.42], [2.07, 10.79, 9.07], [2.07, 13.19, 10.73], [-0.0, 12.0, 14.26], [2.08, 10.8, 15.92], [2.08, 13.19, 17.59], [-0.02, 11.9, 21.22], [2.05, 10.81, 22.93], [2.06, 13.24, 24.45], [2.07, 15.59, 7.42], [-0.0, 14.39, 9.07], [-0.0, 16.79, 10.73], [2.08, 15.59, 14.26], [-0.0, 14.39, 15.92], [-0.0, 16.79, 17.59], [2.06, 15.51, 21.0], [-0.02, 14.38, 22.67], [-0.01, 16.83, 24.2], [-0.03, 11.33, 40.49], [2.05, 9.76, 40.58], [-0.03, 6.89, 40.13], [-0.03, 9.19, 39.08], [-0.03, 11.57, 38.06], [2.05, 8.77, 37.56], [-0.03, 7.12, 37.39], [2.05, 6.75, 35.76], [2.05, 11.05, 35.64], [-0.03, 8.27, 35.03], [-0.03, 10.58, 34.09], [2.05, 6.89, 33.14], [2.05, 10.1, 32.53], [-0.03, 8.41, 32.41], [2.05, 8.07, 30.77], [-0.03, 6.39, 30.64], [-0.03, 9.56, 30.02], [-0.03, 11.94, 29.05], [2.05, 8.22, 28.04], [2.05, 11.39, 27.64], [-0.03, 9.79, 27.47], [2.04, 5.33, 40.49], [-0.03, 3.76, 40.58], [2.04, 0.89, 40.13], [2.05, 3.2, 39.08], [2.05, 5.57, 38.06], [-0.03, 2.77, 37.56], [2.05, 1.12, 37.39], [-0.03, 0.75, 35.76], [-0.03, 5.05, 35.64], [2.05, 2.27, 35.03], [2.05, 4.58, 34.09], [-0.03, 0.89, 33.14], [-0.03, 4.11, 32.53], [2.05, 2.41, 32.41], [-0.03, 2.05, 30.79], [2.05, 0.39, 30.65], [2.05, 3.59, 30.14], [2.05, 5.95, 29.11], [-0.03, 2.26, 28.07], [-0.03, 5.38, 27.64], [2.05, 3.81, 27.69], [2.04, 17.32, 40.49], [-0.03, 15.75, 40.58], [2.04, 12.89, 40.13], [2.05, 15.19, 39.08], [2.05, 17.57, 38.06], [-0.03, 14.77, 37.56], [2.05, 13.11, 37.39], [-0.03, 12.75, 35.76], [-0.03, 17.05, 35.64], [2.05, 14.26, 35.03], [2.05, 16.57, 34.09], [-0.03, 12.89, 33.14], [-0.03, 16.1, 32.53], [2.05, 14.4, 32.41], [-0.03, 14.03, 30.79], [2.05, 12.37, 30.63], [2.05, 15.57, 30.14], [2.05, 17.95, 29.11], [-0.03, 14.25, 28.06], [-0.03, 17.37, 27.69], [2.05, 15.81, 27.69]], "relaxed_positions_A": [[2.07, 1.2, 7.42], [2.07, 17.99, 9.07], [-0.0, 2.39, 10.73], [2.08, 1.2, 14.26], [0.0, 0.0, 15.92], [0.0, 2.4, 17.59], [2.07, 1.23, 20.91], [4.14, 0.01, 22.53], [-0.02, 2.36, 24.26], [-0.0, 4.79, 7.42], [2.07, 3.59, 9.07], [2.07, 5.99, 10.73], [0.0, 4.8, 14.26], [2.08, 3.6, 15.92], [2.08, 6.0, 17.59], [-0.02, 4.85, 21.03], [2.06, 3.6, 22.65], [2.06, 5.97, 24.41], [2.07, 8.39, 7.42], [-0.0, 7.19, 9.07], [-0.0, 9.59, 10.73], [2.08, 8.4, 14.26], [0.0, 7.2, 15.92], [0.0, 9.6, 17.59], [2.06, 8.44, 21.19], [-0.02, 7.19, 22.81], [-0.02, 9.61, 24.59], [-0.0, 11.99, 7.42], [2.07, 10.79, 9.07], [2.07, 13.19, 10.73], [0.0, 12.0, 14.26], [2.08, 10.8, 15.92], [2.08, 13.19, 17.59], [-0.02, 11.93, 21.14], [2.06, 10.81, 22.88], [2.06, 13.26, 24.41], [2.07, 15.59, 7.42], [-0.0, 14.39, 9.07], [-0.0, 16.79, 10.73], [2.08, 15.59, 14.26], [0.0, 14.39, 15.92], [0.0, 16.79, 17.59], [2.06, 15.54, 20.96], [-0.02, 14.38, 22.66], [-0.01, 16.82, 24.2], [-0.03, 11.3, 40.57], [2.05, 9.73, 40.66], [-0.03, 6.86, 40.21], [-0.03, 9.17, 39.16], [-0.03, 11.54, 38.14], [2.05, 8.75, 37.64], [-0.03, 7.09, 37.47], [2.05, 6.72, 35.84], [2.05, 11.02, 35.72], [-0.03, 8.24, 35.11], [-0.03, 10.55, 34.17], [2.05, 6.86, 33.22], [2.05, 10.08, 32.61], [-0.03, 8.38, 32.49], [2.05, 8.02, 30.83], [-0.03, 6.37, 30.7], [-0.03, 9.55, 30.12], [-0.03, 11.93, 29.14], [2.05, 8.21, 28.11], [2.05, 11.37, 27.73], [-0.03, 9.82, 27.63], [2.04, 5.3, 40.57], [-0.03, 3.73, 40.66], [2.04, 0.87, 40.21], [2.05, 3.17, 39.16], [2.05, 5.54, 38.14], [-0.03, 2.75, 37.64], [2.05, 1.09, 37.47], [-0.03, 0.72, 35.84], [-0.03, 5.03, 35.72], [2.05, 2.24, 35.11], [2.05, 4.55, 34.17], [-0.03, 0.87, 33.22], [-0.03, 4.08, 32.61], [2.05, 2.38, 32.49], [-0.03, 2.02, 30.84], [2.05, 0.37, 30.74], [2.05, 3.57, 30.21], [2.05, 5.92, 29.2], [-0.03, 2.27, 28.15], [-0.03, 5.4, 27.68], [2.05, 3.82, 27.79], [2.04, 17.3, 40.57], [-0.03, 15.73, 40.66], [2.04, 12.86, 40.21], [2.05, 15.17, 39.16], [2.05, 17.54, 38.14], [-0.03, 14.74, 37.64], [2.05, 13.09, 37.47], [-0.03, 12.72, 35.84], [-0.03, 17.02, 35.72], [2.05, 14.24, 35.11], [2.05, 16.55, 34.17], [-0.03, 12.86, 33.22], [-0.03, 16.08, 32.61], [2.05, 14.38, 32.49], [-0.03, 13.99, 30.82], [2.05, 12.34, 30.71], [2.05, 15.55, 30.2], [2.05, 17.95, 29.21], [-0.03, 14.27, 28.1], [-0.03, 17.4, 27.78], [2.05, 15.87, 27.78]], "largest_force_eV_per_A": 0.024}, "run_times": ["structure search with the learned potential PET-MAD and D3 (108 atoms): 143 s on 16 vCPUs (AMD EPYC).", "r²SCAN+rVV10 potentials and edges of a bulk crystal in our DFT code (3 atoms): 5 s on 16 vCPUs (AMD EPYC).", "HSE06 band edges of a bulk crystal in our DFT code (3 atoms): 6 s on 16 vCPUs (AMD EPYC).", "r²SCAN+rVV10 relaxation of a slab in our DFT code, 3 runs (45 to 108 atoms): 39 to 700 s each on 16 vCPUs (AMD EPYC, Intel Xeon).", "r²SCAN+rVV10 single point of a slab in our DFT code, 3 runs (45 to 108 atoms): 53 to 407 s each on 16 vCPUs (AMD EPYC)."]}